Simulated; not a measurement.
{"formula": "FrRhF4", "space_group": "C2/c", "property": "orbital make-up of the electronic states", "method": {"name": "r²SCAN, with Löwdin's projections of the states", "program": "our DFT code", "known_error": "In our tests on 61 crystals, our DFT code and VASP agreed within 0.05 eV on a centre and 1 point on a share nine times in ten, but another choice of orbitals often changes a share by 10 to 60% of itself, and typically moves a centre by 0.1 eV, or by 0.3 for an early metal's d and 0.7 for a metal's p."}, "notes": ["Our DFT code projects the states on free atoms' orbitals, made orthogonal by Löwdin's method, and our own script averages over energy, so counts and shares are approximate.", "A shell's centre is the mean energy of the middle 80% of its filled states, over all its element's atoms, and its marks are the means around their 10% and 90% points. Its count includes its share of the bonds, so a formally empty shell has one too.", "What a shell has below the lowest energy that is counted, as in the 2s bands of N, O and F, is left out, so its count can be short.", "Energies are from the valence-band top, and states are counted down to −12 eV. A shell may have gaps between its marks, so its centre is a mean and needn't be a level. Weight in a distant band can pull a mark far out, and the centre too.", "The shares of the highest filled and the lowest empty state are means over any states that are degenerate with them. Those within 0.3 eV can differ, since a flatter band nearby can outweigh that state.", "The rest of the states lies in shells that aren't named, such as most elements' outer s, or in no orbital, as between the atoms. Most metals' empty p shells aren't projected on, so their neighbours' counts and shares take in part of that weight.", "The values leave out spin–orbit coupling.", "The remaining notes are on the crystal's structure and ground state.", "Nearly all the compounds of Fr from which the hull is built are copies of like elements' compounds, so a missing competing phase is likelier than usual."], "caution": "The crystal's structure or ground state is in some doubt; see the notes after the results.", "structure": {"cell": {"a": 14.743, "b": 5.448, "c": 5.433, "beta": 110.68}, "sites": [["Fr", "4e", 0, 0.2394, 0.25], ["Rh", "4c", 0.25, 0.25, 0], ["F", "8f", 0.1083, 0.284, 0.8515], ["F", "8f", 0.2314, 0.0703, 0.3026]], "relaxed_in": "r²SCAN", "starting_structure": "a guess, made by putting other elements into another crystal's structure, with its cell estimated from like compounds, by learned potentials and a fit to DFT's volumes"}, "values": {"filled_shells": {"Rh 4d": {"electrons_per_atom": 7.0, "centre_eV": -2.11, "lower_mark_eV": -6.4, "upper_mark_eV": -0.2}, "F 2p": {"electrons_per_atom": 5.6, "centre_eV": -4.32, "lower_mark_eV": -6.5, "upper_mark_eV": -2.3}}, "shares_within_0.3_eV_of_the_valence_band_top_percent": {"Rh 4d": 69, "F 2p": 28, "the rest": 2}, "shares_within_0.3_eV_of_the_conduction_band_bottom_percent": {"Rh 4d": 76, "F 2p": 18, "the rest": 6}, "shares_of_the_highest_filled_state_percent": {"Rh 4d": 68, "F 2p": 30, "the rest": 2}, "shares_of_the_lowest_empty_state_percent": {"Rh 4d": 76, "F 2p": 18, "the rest": 6}}, "ground_state": {"method": "r²SCAN", "program": "our DFT code", "energy_above_hull_meV_per_atom": 4, "magnetic_order": "none"}, "notes_on_the_results": {"notes": ["The remaining notes are on the crystal's structure and ground state.", "The crystal's relaxation began in space group P-1 with 12 atoms in the primitive cell, and ended within 0.03 Å of the higher symmetry of space group C2/c.", "In our tests on compounds of Rh, Ir, Pd, Pt or Au with oxygen or a halogen, so narrow a gap in r²SCAN was typically 45 to 65% narrower than HSE06's, which may itself be too wide."]}, "run_times": {"this_property": ["Our DFT code, r²SCAN single point with density of states (12 atoms, 180 k-points, 968-point k-mesh for the density of states): 62 s on 16 vCPUs (Intel Xeon)."]}}